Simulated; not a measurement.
{"formula": "Li2RaSiS4", "space_group": "I-42m", "property": "band gap", "method": {"name": "HSE06, without phonons or spin–orbit coupling, but for the values that name the coupling", "program": "dft", "known_error": "In our tests on 150 semiconductors to which it gave 1 to 4 eV, HSE06 missed the measured gap by 0.3 eV on average, and was up to about 1 eV too narrow in ionic ones."}, "notes": ["The change that spin–orbit coupling makes to the gap is from HSE06 made self-consistent with it.", "Coordinates of k are in the reciprocal axes of the conventional cell.", "The remaining notes are on the crystal's structure and ground state.", "Nearly all the compounds of Ra from which the hull is built are copies of like elements' compounds, so a missing competing phase is likelier than usual."], "structure": {"cell": {"a": 6.659, "c": 8.287}, "sites": [["Li", "4d", 0, 0.5, 0.25], ["Ra", "2a", 0, 0, 0], ["Si", "2b", 0, 0, 0.5], ["S", "8i", 0.184, 0.184, 0.3493]], "relaxed_in": "r²SCAN", "starting_structure": "a guess, made by putting other elements into another crystal's structure, with its cell estimated from like compounds, by learned potentials and a fit to DFT's volumes"}, "values": {"band_gap_eV": 3.83, "gap_type": "direct", "valence_top_at": "zone-boundary point k = (0, 0, 1)", "conduction_bottom_at": "zone-boundary point k = (0, 0, 1)", "least_direct_gap_eV": 3.83, "band_gap_with_spin_orbit_eV": 3.83, "least_direct_gap_with_spin_orbit_eV": 3.83}, "ground_state": {"method": "r²SCAN", "program": "dft", "energy_above_hull_meV_per_atom": 8, "band_gap_eV": 3.25, "band_gap_with_spin_orbit_eV": 3.25, "magnetic_order": "none"}, "run_times": {"this_property": ["HSE06 single point with band energies, 2 runs (8 atoms, 3×3×3 k-mesh): 5 s (bands at 1 k-point) and 7 s (bands at 5 k-points) on 16 vCPUs (Intel Xeon).", "HSE06+SOC single point with band energies (8 atoms, 3×3×3 k-mesh, bands at 1 k-point): 74 s on 32 vCPUs (Intel Xeon).", "Together these used 43 vCPU-minutes."]}}